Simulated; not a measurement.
{"series": "Pairs of an interstitial N with a defect between the sites in monoclinic HfO2, at the charge +2", "what_changes": "the partner", "about": "These values are gathered from the members' own records, and the series may have further members that aren't given here. A pair of members is compared in the methods that have both. The methods disagree on it if two put it in opposite orders, each by more than any stated margin, and it's otherwise too close to tell if one is within that margin. Signs are counted likewise. A percentage is null where the mean size is within the margin. Agreement between methods doesn't show that they're right.", "quantities": [{"quantity": "the relaxation volume with the Fermi level tied to the conduction band's edge, in Å³", "methods_and_checks": ["Plane-wave PAW DFT, from supercells' stresses, with each method on its own lattice. Against measurements, and as a share of their mean size, HSE06 missed the volumes of 12 dopants in Si, Ge, GaAs and diamond by 20% on average, the pressure shifts of 16 levels in Si, Ge, GaAs and InP by 19%, and the traceless dipoles of 6 defects in Si and diamond by 26%, with every clear sign right. Most of those levels' shifts are largely the band's own. No other host was checked, and so no oxide or nitride."], "members": [{"member": "an interstitial H", "HSE06": 5.4, "DD-r²SCAN": 6.6, "r²SCAN": 6.6}, {"member": "an interstitial N", "HSE06": 15.6, "DD-r²SCAN": 17.6, "r²SCAN": 17.6}], "agreement": {"margin": 0.7, "all methods": {"on_each_member's_sign": {"agree": 2, "disagree": 0}, "on_each_pair's_order": {"agree": 1, "disagree": 0}}, "DD-r²SCAN against HSE06": {"on_each_member's_sign": {"agree": 2, "disagree": 0}, "on_each_pair's_order": {"agree": 1, "disagree": 0}, "mean_difference": 1.6, "mean_absolute_difference_as_percent_of_the_mean_size": 15.2, "mean_absolute_difference_in_changes_between_members_as_percent_of_their_mean_size": 7.8}, "r²SCAN against HSE06": {"on_each_member's_sign": {"agree": 2, "disagree": 0}, "on_each_pair's_order": {"agree": 1, "disagree": 0}, "mean_difference": 1.6, "mean_absolute_difference_as_percent_of_the_mean_size": 15.2, "mean_absolute_difference_in_changes_between_members_as_percent_of_their_mean_size": 7.8}}}]}